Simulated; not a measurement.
{"material": "Pnma Ni₂Si(100) on C2/m Lu₂Si₂O₇(110)", "family": "metals on semiconductors and insulators", "design": {"substrate": "Lu2Si2O7", "film": "Ni2Si", "fit": 1}, "method": "One abrupt interface between two stoichiometric slabs in vacuum, at 0 K, with the film strained to the substrate. Indices are on the axes of each space group's standard setting. Each crystal was relaxed beforehand in r²SCAN+rVV10 in VASP. The learned potential PET-MAD ranked its faces and endings, and with D3 chose the arrangement, and but for magnetic metals and some other magnets set the film's thinning and inner displacements and each slab's far face, which DFT holds as they are. r²SCAN+rVV10 in our DFT code (PAW, 480 eV, dipole correction) relaxed up to 6 Å on each side of the interface, and the same atoms of each slab alone, for up to three pairs of endings. The values are those of the pair with the highest work of separation less the cost of its two cuts, which is the potential's less what the bare slabs gain in DFT. Band edges are those of the unstrained bulk crystals in HSE06, plus any spin–orbit shift from r²SCAN in VASP, lined up by the atoms' potentials in each slab's middle, and followed to the interface along any field there.", "check_against_measurements": {"summary": "The barriers were compared with published measurements on 249 pairs, whatever face was measured and with a pair's two barriers related by its measured gap, and were 0.45 eV off for electrons and 0.53 for holes (root mean square), with the largest misses on wide gaps. Their differences between two substrates under one metal beat predicting none, though for electrons only narrowly without the gaps of over 5 eV, but those between two metals on one substrate didn't: they were 0.44 eV off against 0.38, though 70% of those measured at 0.2 eV or more had the right sign. The works were compared with those of 62 pairs, mostly from liquid drops on ceramics or glass and then raised by 28% (the median by which the solid metals' calculated surface energies exceed their liquids' measured surface tensions), and were 0.76 J/m² too high on average, most of all on nitrides, SiC and diamond, and their differences were worse than predicting none (1.04 against 0.54 J/m²). The dipole is unchecked. Where two metals' barriers were calculated to differ by 0.65 eV or more, the measured difference was typically a third of that, so a ranking of metals is the calculation's, and may not hold in real contacts. The 25 electron barriers that were calculated at 0.6 eV or less, with 1.5 eV or more for holes, were 0.5 eV too low on average. About a fifth of the library was added after this comparison: most of its magnets, ordered alloys and semimetals, every crystal of over 24 atoms, and those with Pr, Nd or a noble gas. Eleven electron barriers with those metals, seven of them Cr's, were then 0.77 eV off, or 0.43 without Cr on BN, which was 2.2 eV too low. Three more were stopped unfinished.", "properties": {"electron barrier": {"bar": "missed, with an error in a change of substrate of 0.63 eV, against a bar of 0.40 and 1.31 for predicting no change", "least_change_taken_as_resolved": "0.65 eV"}, "hole barrier": {"bar": "missed, with an error in a change of substrate of 0.80 eV, against a bar of 0.40 and 1.71 for predicting no change", "least_change_taken_as_resolved": "0.8 eV"}}, "failed": {"a barrier's change between two metals on one substrate": "an error of 0.44 eV, against a bar of 0.40 and 0.38 for predicting no change", "work of separation": "an error in a change of 1.04 J/m², against a bar of 0.45 and 0.54 for predicting no change"}}, "known_limit": "Against measurements of liquid metals on crystals with a gap, this method's works of separation did worse than predicting no change. They are those of ideal, clean faces, and can be many times the measured ones, above all on diamond, SiC and nitrides. Where our DFT code holds a lanthanide's 4f shell in the core, it uses pslibrary's PAW files with an added f projector. That projector was set by agreement with VASP, so a repeat in VASP isn't wholly independent.", "warnings": ["The 4f electrons of Lu are held in the core, as for a trivalent atom, by pslibrary's PAW files with an added f projector that was set by agreement with VASP.", "Nothing tests how far the two crystals would react in time, or whether this interface could be grown. Other faces, endings or oxygen contents can give very different values."], "substrate": {"formula": "Lu2Si2O7", "space_group": "C2/m", "lattice_lengths_A": [6.701, 8.735, 4.699], "face": "(110)", "cells_in_the_ending": 1, "outer_planes_before_relaxing": "O₂, Lu at 0.4 Å, Si at 0.9 Å, O at 1.6 Å", "on_the_relaxed_bare_face": "each element's outermost atom lies at a depth of 0.0 Å for O, 0.6 Å for Lu and 0.9 Å for Si", "hse06_gap_eV": 6.72, "r2scan_rvv10_gap_without_spin_orbit_coupling_eV": 5.47, "spin_orbit_coupling_included": true, "bare_ionisation_energy_eV": 8.27, "bare_electron_affinity_eV": 1.54}, "film": {"formula": "Ni2Si", "space_group": "Pnma", "lattice_lengths_A": [4.913, 3.698, 6.996], "face": "(100)", "cells_in_the_ending": 1, "outer_planes_before_relaxing": "Ni, Ni at 0.4 Å, NiSi at 1.1 Å, NiSi at 1.7 Å", "on_the_relaxed_bare_face": "each element's outermost atom lies at a depth of 0.0 Å for Ni and 0.6 Å for Si", "note": "The lattice lengths are the unstrained crystal's, and the bare levels the strained film's.", "bare_work_function_eV": 4.61}, "fit": "3 cells of Ni₂Si(100) on 3 of Lu₂Si₂O₇(110), with [01-1] along [1-1-2], in 77.0 Å² and 222 atoms; the film is strained by +2.9% and −3.7% in the plane and +0.8% along its normal", "values": {"electron_barrier_eV": 2.35, "hole_barrier_eV": 4.37, "work_of_separation_J_per_m2": 1.4, "shortest_distance_across_A": 1.93, "interface_dipole_eV": 0.72}, "standard_errors": {}, "definitions": {"electron_barrier_eV": "The substrate's conduction edge less the Fermi level.", "hole_barrier_eV": "The Fermi level less the substrate's valence edge.", "work_of_separation_J_per_m2": "The energy to part the interface into two relaxed slabs, with the film still strained.", "shortest_distance_across_A": "The shortest distance between an atom of the substrate and one of the film.", "interface_dipole_eV": "How far joining raises the film's levels against the substrate's, from where a common vacuum level puts them."}, "search": ["the learned potential PET-MAD, with D3's dispersion, relaxed 48 placings of 3 pairs of endings, and has a work of separation of 1.55 J/m² for this one", "Lu₂Si₂O₇ ends, before relaxing and in one cell of its face, in O₂, Lu at 0.4 Å, Si at 0.9 Å, O at 1.6 Å", "Ni₂Si ends, before relaxing and in one cell of its face, in Ni, Ni at 0.4 Å, NiSi at 1.1 Å, NiSi at 1.7 Å"], "other_endings": ["in the same DFT with Ni₂Si ending in Ni, NiSi at 0.7 Å, NiSi at 1.3 Å, Ni at 2.0 Å, which ranks 0.28 J/m² behind: electron barrier 2.59 eV, hole barrier 4.14 eV, dipole +0.67 eV and work of separation 1.11 J/m², with a bare work function of 4.80 eV for Ni₂Si and Ni–O nearest across (its joined cell's furthest atom, of O, moved 0.73 Å)", "in the same DFT with Ni₂Si ending in NiSi, NiSi at 0.7 Å, Ni at 1.4 Å, Ni at 1.8 Å, which ranks 0.43 J/m² behind: electron barrier 1.87 eV, hole barrier 4.85 eV, dipole +1.15 eV and work of separation 0.98 J/m², with a bare work function of 4.57 eV for Ni₂Si and Si–O nearest across (its joined cell's furthest atom, of O, moved 0.91 Å)"], "bonding": "shortest distance across 1.93 Å (Ni–O, the film's atom first); contacts within 1.17 times their covalent radii and 0.7 Å of both atoms' shortest: Ni–O 7.8 per nm² at 1.93–2.15 Å, Si–Lu 3.9 per nm² at 3.11–3.48 Å, Ni–Lu 3.9 per nm² at 3.38–3.49 Å", "structure": {"cell_A": [[-5.404, 5.46, 0.0], [-8.694, -5.46, 0.0], [0.0, 0.0, 46.08]], "symbols": "O O Lu Si O O O Si Lu O O O O Lu Si O O O Si Lu O O O O Lu Si O O O Si Lu O O O O Lu Si O O O Si Lu O O O O Lu Si O O O Si Lu O O O O Lu Si O O O Si Lu O O O O Lu Si O O O Si Lu O O O O Lu Si O O O Si Lu O O O O Lu Si O O O Si Lu O O O O Lu Si O O O Si Lu O O O O Lu Si O O O Si Lu O O O O Lu Si O O O Si Lu O O Ni Si Si Ni Ni Ni Ni Si Si Ni Ni Ni Ni Si Si Ni Ni Ni Ni Si Si Ni Ni Ni Ni Si Si Ni Ni Ni Ni Si Si Ni Ni Ni Ni Si Si Ni Ni Ni Ni Si Si Ni Ni Ni Ni Si Si Ni Ni Ni Ni Si Si Ni Ni Ni Ni Si Si Ni Ni Ni Ni Si Si Ni Ni Ni Ni Si Si Ni Ni Ni Ni Si Si Ni Ni Ni Ni Si Si Ni Ni Ni", "substrate_atoms": 132, "positions_from_the_learned_potential_A": [[-6.64, 0.37, 6.91], [-9.79, 2.68, 6.66], [-2.89, -1.46, 7.32], [-5.93, 1.65, 7.57], [-7.05, 2.63, 8.33], [-4.98, 1.12, 8.82], [-3.58, -1.11, 9.27], [-9.16, 0.08, 9.96], [-7.54, 2.99, 10.43], [-1.0, -0.59, 10.75], [-8.25, 1.0, 10.95], [-6.12, 2.26, 12.04], [-3.28, -1.54, 12.05], [-6.81, 0.26, 12.47], [-5.19, 3.27, 12.92], [-6.12, 4.41, 13.64], [-9.16, 2.4, 14.08], [-7.51, 0.4, 14.52], [-8.43, 1.53, 15.24], [-6.81, 4.55, 15.69], [-4.94, 0.88, 16.11], [-7.51, 2.54, 16.13], [-5.41, 3.79, 17.28], [-2.57, -0.01, 17.3], [-6.11, 1.78, 17.71], [-3.78, -0.66, 18.16], [-9.41, 0.48, 18.88], [-3.05, -1.53, 19.32], [-6.8, 1.93, 19.76], [-7.73, 3.06, 20.48], [-5.4, 0.62, 20.93], [-8.94, 2.41, 21.35], [-6.8, 4.07, 21.37], [-3.99, -0.09, 22.42], [-6.54, 1.46, 22.71], [-5.4, 3.34, 22.97], [-7.8, 0.77, 23.47], [-8.67, 1.9, 24.25], [-2.62, -0.32, 24.47], [-5.86, 3.86, 25.09], [-1.71, -0.75, 25.74], [-9.45, 2.23, 26.29], [-7.9, 3.62, 26.63], [-5.66, 0.46, 26.38], [-1.94, 0.37, 6.91], [-5.09, 2.68, 6.66], [-12.29, -1.46, 7.32], [-9.93, -3.81, 7.57], [-11.05, -2.83, 8.33], [-8.97, -4.34, 8.82], [-12.98, -1.11, 9.27], [-4.46, 0.08, 9.96], [-11.54, -2.47, 10.43], [-10.4, -0.59, 10.75], [-3.55, 1.0, 10.95], [-10.11, -3.2, 12.04], [-3.98, 3.92, 12.05], [-2.11, 0.26, 12.47], [-9.19, -2.19, 12.92], [-10.11, -1.05, 13.64], [-4.46, 2.4, 14.08], [-2.81, 0.4, 14.52], [-3.73, 1.53, 15.24], [-10.81, -0.91, 15.69], [-8.94, -4.58, 16.11], [-2.81, 2.54, 16.13], [-9.41, -1.67, 17.28], [-11.97, -0.01, 17.3], [-10.1, -3.68, 17.71], [-13.18, -0.66, 18.16], [-4.71, 0.48, 18.88], [-12.45, -1.53, 19.32], [-2.1, 1.93, 19.76], [-3.03, 3.06, 20.48], [-0.7, 0.62, 20.93], [-4.24, 2.41, 21.35], [-10.8, -1.39, 21.37], [-13.32, -0.14, 22.51], [-1.83, 1.48, 22.66], [-9.35, -2.14, 22.98], [-3.11, 0.83, 23.42], [-3.98, 1.99, 24.19], [-11.6, -0.02, 24.55], [-9.95, -2.0, 25.08], [-10.87, -0.83, 25.75], [-4.74, 2.4, 26.19], [-12.02, -1.54, 26.6], [-1.33, 0.61, 26.54], [-11.34, 0.37, 6.91], [-9.09, -2.78, 6.66], [-7.59, -1.46, 7.32], [-10.63, 1.65, 7.57], [-6.35, -2.83, 8.33], [-9.68, 1.12, 8.82], [-8.28, -1.11, 9.27], [-13.86, 0.08, 9.96], [-6.84, -2.47, 10.43], [-5.7, -0.59, 10.75], [-7.55, -4.46, 10.95], [-5.41, -3.2, 12.04], [-7.98, -1.54, 12.05], [-11.51, 0.26, 12.47], [-4.49, -2.19, 12.92], [-5.41, -1.05, 13.64], [-8.46, -3.06, 14.08], [-12.21, 0.4, 14.52], [-7.73, -3.93, 15.24], [-6.11, -0.91, 15.69], [-9.64, 0.88, 16.11], [-6.8, -2.92, 16.13], [-4.71, -1.67, 17.28], [-7.27, -0.01, 17.3], [-10.81, 1.78, 17.71], [-8.48, -0.66, 18.16], [-8.7, -4.98, 18.88], [-7.75, -1.53, 19.32], [-6.1, -3.53, 19.76], [-7.03, -2.4, 20.48], [-10.1, 0.62, 20.93], [-8.23, -3.05, 21.35], [-6.1, -1.39, 21.37], [-8.71, -0.13, 22.46], [-11.25, 1.57, 22.58], [-4.61, -2.12, 22.97], [-12.41, 0.85, 23.43], [-7.96, -3.54, 24.2], [-7.27, -0.39, 24.5], [-5.11, -1.81, 25.05], [-6.27, -0.87, 25.7], [-8.65, -3.25, 26.23], [-7.05, -1.92, 26.66], [-9.86, 0.14, 26.57], [-9.77, 1.86, 39.42], [-7.6, 1.27, 39.31], [-3.8, 2.17, 39.0], [-5.96, 2.78, 38.86], [-8.19, 3.38, 38.21], [-5.24, 0.59, 37.95], [-7.45, 1.21, 37.02], [-9.62, 1.81, 37.1], [-5.81, 2.71, 36.57], [-3.64, 2.11, 36.53], [-7.9, 3.32, 35.71], [-5.59, 0.68, 35.43], [-9.82, 1.89, 34.76], [-7.67, 1.28, 34.57], [-3.88, 2.19, 34.2], [-6.02, 2.79, 34.02], [-8.31, 3.42, 33.29], [-5.14, 0.57, 33.03], [-7.42, 1.2, 32.31], [-9.57, 1.81, 32.07], [-5.76, 2.72, 31.74], [-3.61, 2.12, 31.53], [-7.84, 3.24, 30.87], [-5.53, 0.7, 30.64], [-9.74, 1.91, 29.75], [-7.59, 1.3, 29.24], [-3.74, 2.12, 29.16], [-5.87, 2.78, 29.35], [-8.1, 3.46, 28.52], [-5.35, 0.6, 28.3], [-3.27, 0.04, 39.42], [-1.1, -0.55, 39.31], [-11.4, 0.35, 39.0], [-8.16, -4.5, 38.86], [-1.68, 1.56, 38.21], [-12.83, -1.23, 37.95], [-6.35, 4.85, 37.02], [-3.12, -0.01, 37.1], [-8.0, -4.56, 36.57], [-11.24, 0.29, 36.53], [-10.09, -3.96, 35.71], [-4.49, 4.32, 35.43], [-3.32, 0.07, 34.76], [-1.17, -0.54, 34.57], [-11.47, 0.37, 34.2], [-8.22, -4.49, 34.02], [-1.8, 1.61, 33.29], [-12.74, -1.26, 33.02], [-6.33, 4.86, 32.27], [-3.09, -0.01, 32.17], [-7.97, -4.54, 31.73], [-11.21, 0.3, 31.57], [-10.01, -3.95, 30.83], [-4.43, 4.36, 30.63], [-3.25, 0.04, 29.9], [-1.06, -0.54, 29.49], [-11.36, 0.41, 29.21], [-8.1, -4.47, 29.29], [-1.69, 1.43, 28.41], [-12.78, -1.19, 28.32], [-10.87, -1.78, 39.42], [-8.7, -2.37, 39.31], [-4.9, -1.47, 39.0], [-7.06, -0.86, 38.86], [-9.28, -0.26, 38.21], [-6.33, -3.05, 37.95], [-8.55, -2.43, 37.02], [-10.72, -1.83, 37.1], [-6.9, -0.93, 36.57], [-4.74, -1.53, 36.53], [-8.99, -0.32, 35.71], [-6.69, -2.96, 35.43], [-10.92, -1.75, 34.76], [-8.77, -2.36, 34.57], [-4.97, -1.45, 34.2], [-7.12, -0.85, 34.02], [-9.41, -0.21, 33.29], [-6.21, -3.06, 33.02], [-8.51, -2.42, 32.29], [-10.67, -1.83, 32.11], [-6.87, -0.92, 31.74], [-4.71, -1.52, 31.53], [-8.95, -0.31, 30.84], [-6.62, -2.98, 30.62], [-10.86, -1.78, 29.82], [-8.75, -2.35, 29.32], [-4.83, -1.44, 29.15], [-7.04, -0.86, 29.44], [-9.3, -0.22, 28.44], [-6.38, -2.91, 28.23]], "relaxed_positions_A": [[-6.64, 0.37, 6.91], [-9.79, 2.68, 6.66], [-2.89, -1.46, 7.32], [-5.93, 1.65, 7.57], [-7.05, 2.63, 8.33], [-4.98, 1.12, 8.82], [-3.58, -1.11, 9.27], [-9.16, 0.08, 9.96], [-7.54, 2.99, 10.43], [-1.0, -0.59, 10.75], [-8.25, 1.0, 10.95], [-6.12, 2.26, 12.04], [-3.28, -1.54, 12.05], [-6.81, 0.26, 12.47], [-5.19, 3.27, 12.92], [-6.12, 4.41, 13.64], [-9.16, 2.4, 14.08], [-7.51, 0.4, 14.52], [-8.43, 1.53, 15.24], [-6.81, 4.55, 15.69], [-4.94, 0.88, 16.11], [-7.51, 2.54, 16.13], [-5.41, 3.79, 17.28], [-2.57, -0.01, 17.3], [-6.11, 1.78, 17.71], [-3.78, -0.66, 18.16], [-9.41, 0.48, 18.88], [-3.05, -1.53, 19.32], [-6.8, 1.93, 19.76], [-7.73, 3.06, 20.48], [-5.4, 0.62, 20.93], [-8.94, 2.41, 21.35], [-6.8, 4.07, 21.37], [-4.01, -0.1, 22.38], [-6.54, 1.47, 22.66], [-5.4, 3.32, 22.94], [-7.8, 0.77, 23.42], [-8.69, 1.9, 24.2], [-2.61, -0.34, 24.39], [-5.86, 3.82, 25.03], [-1.71, -0.77, 25.68], [-9.46, 2.23, 26.22], [-7.93, 3.61, 26.55], [-5.65, 0.46, 26.32], [-1.94, 0.37, 6.91], [-5.09, 2.68, 6.66], [-12.29, -1.46, 7.32], [-9.93, -3.81, 7.57], [-11.05, -2.83, 8.33], [-8.97, -4.34, 8.82], [-12.98, -1.11, 9.27], [-4.46, 0.08, 9.96], [-11.54, -2.47, 10.43], [-10.4, -0.59, 10.75], [-3.55, 1.0, 10.95], [-10.11, -3.2, 12.04], [-3.98, 3.92, 12.05], [-2.11, 0.26, 12.47], [-9.19, -2.19, 12.92], [-10.11, -1.05, 13.64], [-4.46, 2.4, 14.08], [-2.81, 0.4, 14.52], [-3.73, 1.53, 15.24], [-10.81, -0.91, 15.69], [-8.94, -4.58, 16.11], [-2.81, 2.54, 16.13], [-9.41, -1.67, 17.28], [-11.97, -0.01, 17.3], [-10.1, -3.68, 17.71], [-13.18, -0.66, 18.16], [-4.71, 0.48, 18.88], [-12.45, -1.53, 19.32], [-2.1, 1.93, 19.76], [-3.03, 3.06, 20.48], [-0.7, 0.62, 20.93], [-4.24, 2.41, 21.35], [-10.8, -1.39, 21.37], [-13.34, -0.15, 22.46], [-1.83, 1.48, 22.62], [-9.35, -2.15, 22.96], [-3.11, 0.83, 23.38], [-3.99, 1.98, 24.15], [-11.58, -0.09, 24.44], [-9.93, -2.02, 25.05], [-10.86, -0.85, 25.68], [-4.73, 2.39, 26.13], [-12.05, -1.52, 26.52], [-1.31, 0.59, 26.45], [-11.34, 0.37, 6.91], [-9.09, -2.78, 6.66], [-7.59, -1.46, 7.32], [-10.63, 1.65, 7.57], [-6.35, -2.83, 8.33], [-9.68, 1.12, 8.82], [-8.28, -1.11, 9.27], [-13.86, 0.08, 9.96], [-6.84, -2.47, 10.43], [-5.7, -0.59, 10.75], [-7.55, -4.46, 10.95], [-5.41, -3.2, 12.04], [-7.98, -1.54, 12.05], [-11.51, 0.26, 12.47], [-4.49, -2.19, 12.92], [-5.41, -1.05, 13.64], [-8.46, -3.06, 14.08], [-12.21, 0.4, 14.52], [-7.73, -3.93, 15.24], [-6.11, -0.91, 15.69], [-9.64, 0.88, 16.11], [-6.8, -2.92, 16.13], [-4.71, -1.67, 17.28], [-7.27, -0.01, 17.3], [-10.81, 1.78, 17.71], [-8.48, -0.66, 18.16], [-8.7, -4.98, 18.88], [-7.75, -1.53, 19.32], [-6.1, -3.53, 19.76], [-7.03, -2.4, 20.48], [-10.1, 0.62, 20.93], [-8.23, -3.05, 21.35], [-6.1, -1.39, 21.37], [-8.72, -0.14, 22.43], [-11.24, 1.57, 22.53], [-4.62, -2.12, 22.94], [-12.41, 0.82, 23.37], [-7.95, -3.57, 24.16], [-7.26, -0.4, 24.44], [-5.1, -1.81, 25.0], [-6.27, -0.87, 25.64], [-8.63, -3.28, 26.17], [-7.06, -1.93, 26.57], [-9.88, 0.16, 26.48], [-9.8, 1.87, 39.45], [-7.63, 1.29, 39.35], [-3.83, 2.19, 39.04], [-5.99, 2.79, 38.89], [-8.21, 3.4, 38.25], [-5.26, 0.61, 37.99], [-7.48, 1.23, 37.06], [-9.65, 1.82, 37.13], [-5.83, 2.73, 36.6], [-3.67, 2.13, 36.57], [-7.92, 3.34, 35.75], [-5.62, 0.7, 35.46], [-9.85, 1.9, 34.79], [-7.7, 1.3, 34.6], [-3.9, 2.21, 34.24], [-6.05, 2.81, 34.05], [-8.39, 3.44, 33.28], [-5.08, 0.56, 33.0], [-7.42, 1.22, 32.36], [-9.55, 1.81, 31.96], [-5.77, 2.73, 31.76], [-3.63, 2.13, 31.45], [-7.81, 3.26, 30.85], [-5.58, 0.72, 30.61], [-9.77, 1.94, 29.68], [-7.6, 1.31, 29.19], [-3.76, 2.12, 29.08], [-5.88, 2.8, 29.34], [-8.11, 3.47, 28.47], [-5.4, 0.63, 28.26], [-3.3, 0.05, 39.45], [-1.13, -0.53, 39.35], [-11.43, 0.37, 39.04], [-8.19, -4.49, 38.89], [-1.71, 1.58, 38.25], [-12.86, -1.21, 37.99], [-6.38, 4.87, 37.06], [-3.15, 0.0, 37.13], [-8.03, -4.55, 36.6], [-11.26, 0.31, 36.57], [-10.12, -3.94, 35.75], [-4.52, 4.34, 35.46], [-3.35, 0.08, 34.79], [-1.2, -0.52, 34.6], [-11.5, 0.39, 34.24], [-8.25, -4.47, 34.05], [-1.88, 1.65, 33.27], [-12.67, -1.27, 32.99], [-6.31, 4.86, 32.35], [-3.05, -0.01, 32.05], [-7.97, -4.54, 31.75], [-11.23, 0.31, 31.48], [-9.99, -3.96, 30.82], [-4.47, 4.37, 30.6], [-3.28, 0.05, 29.81], [-1.07, -0.52, 29.4], [-11.36, 0.43, 29.12], [-8.1, -4.46, 29.29], [-1.68, 1.48, 28.38], [-12.83, -1.17, 28.27], [-10.89, -1.77, 39.45], [-8.73, -2.35, 39.35], [-4.93, -1.45, 39.04], [-7.09, -0.85, 38.89], [-9.31, -0.24, 38.25], [-6.36, -3.03, 37.99], [-8.58, -2.41, 37.06], [-10.75, -1.82, 37.13], [-6.93, -0.91, 36.6], [-4.76, -1.51, 36.57], [-9.02, -0.3, 35.75], [-6.71, -2.94, 35.46], [-10.95, -1.74, 34.79], [-8.8, -2.34, 34.6], [-5.0, -1.43, 34.24], [-7.15, -0.83, 34.05], [-9.49, -0.18, 33.27], [-6.16, -3.07, 32.99], [-8.51, -2.41, 32.35], [-10.64, -1.83, 31.98], [-6.88, -0.91, 31.77], [-4.73, -1.5, 31.45], [-8.95, -0.32, 30.82], [-6.66, -2.95, 30.6], [-10.89, -1.77, 29.73], [-8.76, -2.34, 29.24], [-4.86, -1.42, 29.08], [-7.04, -0.84, 29.45], [-9.29, -0.2, 28.39], [-6.46, -2.88, 28.2]], "largest_force_eV_per_A": 0.021}, "run_times": ["structure search with the learned potential PET-MAD and D3 (222 atoms): 796 s on 16 vCPUs (AMD EPYC).", "r²SCAN+rVV10 potentials and edges of a bulk crystal in our DFT code (11 atoms): 4 s on 16 vCPUs (AMD EPYC).", "HSE06 band edges of a bulk crystal in our DFT code (11 atoms): 17 s on 16 vCPUs (AMD EPYC).", "r²SCAN+rVV10 relaxation of a slab in our DFT code, 5 runs (132 to 222 atoms): 504 to 8,377 s each on 16 vCPUs (AMD EPYC, Intel Xeon).", "r²SCAN+rVV10 single point of a slab in our DFT code, 3 runs (222 atoms): 826 to 1,147 s each on 60 vCPUs (AMD EPYC, Intel Xeon).", "r²SCAN+rVV10 single point of a slab in our DFT code (132 atoms): 593 s on 16 vCPUs (Intel Xeon).", "r²SCAN+rVV10 relaxation of a slab in our DFT code, 3 runs (90 atoms): 63 to 177 s each on 16 vCPUs (AMD EPYC, Intel Xeon).", "r²SCAN+rVV10 single point of a slab in our DFT code, 3 runs (90 atoms): 107 to 194 s each on 16 vCPUs (Intel Xeon)."]}